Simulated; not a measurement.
{"property": "nucleation of a metal on a surface: a small cluster, flat against heaped", "metal": "Au", "atoms": 6, "substrate": "Ru(0001), with a full layer of H in fcc hollows", "series": ["Au clusters on Ru(0001), with a full layer of H in fcc hollows, by the number of atoms", "Clusters of 6 atoms on Ru(0001), with a full layer of H in fcc hollows, by the metal", "Clusters of 6 Au atoms, by the substrate"], "slab": "The slab was cut from the bulk crystal, with 4 atomic layers. The lowest 2 are held at the bulk's places. Its cell has 80 atoms.", "method": "Plane-wave PAW DFT, with a dipole correction, a 3×3 k-mesh and 0.15 eV of Gaussian smearing, from which the energies are extrapolated to none. r²SCAN+rVV10 (cutoff 510 eV) chose the structures. RPBE (510 eV) and PBEsol (510 eV) relaxed those again wherever they give a value, with no wider search. All are on r²SCAN+rVV10's lattice. In the DFT code each final energy had a search for lower electronic states with collinear spins, which doesn't try every magnetic order. There is no spin–orbit, zero-point or thermal term, and no vibrations were calculated. The free atom is in each method's lowest state, which needn't be the real atom's.", "search": "The learned potentials PET-MAD-S v1.6.0 and PET-OMat-S v1.0.0 (with D3) and a third one relaxed 490 random, grown and altered starts, and any that split or came within 4.3 Å of its periodic image was dropped. r²SCAN+rVV10 at 450 eV on a 2×2 k-mesh shifted off Γ began to relax 27 of their low structures, and went on with 9, of which 4 had the full settings. A potential also chose some of the relaxations' steps, but every structure here ends on DFT's own forces (at most 0.06 eV/Å, or 0.08 in the other relaxed methods).", "definitions": "A cluster is heaped if an atom sits on top of others, or stands over 1.2 Å above one and clearly further from the slab, so an upright one counts. Any other is called flat, and can be tilted, puckered or even three-dimensional. Either may be a saddle. One under which a bond of the slab has parted counts apart, as reacted. Reactions, alloying and defects weren't searched for. But for their difference, the energies are of the lower of flat and heaped, and a positive binding is a gain.", "known_errors": "This method missed our own marks against measurements. In r²SCAN+rVV10, dimers' binding on metals had a median error of 47% (0.09 eV; always guessing the measured median gives 34%), too strong in 6 of 14, with the right sign in 10 of 11 changes over 0.1 eV. Lone atoms' binding, nearly all on metals, had a median error of 26% (0.53 eV; always guessing the measured median gives 15%), too strong in 21 of 26, with the right sign in 48 of 62 changes over 0.1 eV. Whether the flat cluster of six is the lower gave the observed wetting in 50 of 59 pairs, and wrongly said 'wets' in 9 and 'does not wet' in 0, while guessing that metals alone are wetted gets 50. No nitride, silica or passivated face was among these. A search of twice the effort from another seed, on 25 random pairs of this sort, ended over 0.1 eV lower for 8 of 129 structures and as much higher for 1 (by at most 1.2 eV, or 11% of that one's binding against free atoms). It found 6 forms that the first hadn't, and missed 3. With a denser mesh (and a metal one layer thicker) or a wider sheet, the binding per atom of 12 clusters of four against free atoms moved by at most 0.09 eV (2%). Heaped less flat moved by at most 0.11 eV (10% of its mean size), but for one case whose new search missed the lowest heap, by 2.0 eV.", "doubts": ["Some of these results are doubtful; see the notes after them."], "energies_eV": {"heaped less flat, for the whole cluster (positive if flat is lower)": {"r²SCAN+rVV10": -0.11, "RPBE": -0.23, "PBEsol": 0.06}, "binding per atom, against lone adatoms": {"r²SCAN+rVV10": 0.69, "RPBE": 0.5, "PBEsol": 0.66}, "binding of the last atom, against a lone adatom": {"r²SCAN+rVV10": 0.86, "RPBE": 0.42, "PBEsol": 0.79}, "energy per atom over the bulk metal": {"r²SCAN+rVV10": 0.9, "RPBE": 0.68, "PBEsol": 0.8}, "binding per atom, against free atoms": {"r²SCAN+rVV10": 2.92, "RPBE": 1.78, "PBEsol": 2.93}, "binding against two clusters, of 4 and 2 atoms": {"r²SCAN+rVV10": 1.31, "RPBE": 0.1, "PBEsol": 1.23}, "binding against two clusters, of 3 and 3 atoms": {"r²SCAN+rVV10": 0.84, "RPBE": -0.32, "PBEsol": 0.66}}, "agreement_on_the_sign": {"heaped less flat, for the whole cluster (positive if flat is lower)": "the methods disagree", "binding per atom, against lone adatoms": "all 3 methods agree"}, "reacted_over_the_lowest_intact_in_r²SCAN+rVV10_eV": -0.53, "structures_in_r²SCAN+rVV10": {"surface_cell_ang": [[10.79, 0.0], [-5.39, 9.34]], "flat": {"shape": "planar", "raised_atoms": 0, "distances_between_neighbours_ang": [2.7, 2.7, 2.7, 2.7, 2.7, 2.7, 2.81, 2.81, 2.81], "each_atom's_nearest_in_the_slab_ang": ["H 2.35, H 2.35, H 2.45", "H 2.35, H 2.35, H 2.45", "H 2.35, H 2.35, H 2.45", "H 2.02, H 2.27, H 2.28", "H 2.02, H 2.27, H 2.28", "H 2.03, H 2.28, H 2.28"], "heights_over_the_clean_slab's_highest_atom_but_H_ang": [2.59, 2.59, 2.59, 2.35, 2.35, 2.35], "largest_move_of_a_slab_atom_but_H_ang": 0.09, "bader_charge_e": -0.37, "atoms'_Hirshfeld_moments_muB": [0.0, 0.0, 0.0, 0.0, 0.0, 0.0], "moment_of_the_cell_muB": 0.0, "work_function_eV": 4.95, "binding_within_the_cluster_lifted_off_and_frozen_eV": 12.59, "binding_of_that_frozen_cluster_to_the_slab_eV": 4.8, "distance_to_its_periodic_image_ang": 5.4, "atoms_from_its_middle_ang": ["Au 0.00 1.62 0.12", "Au 1.40 -0.81 0.12", "Au -1.40 -0.81 0.12", "Au 0.00 -3.10 -0.12", "Au 2.68 1.55 -0.12", "Au -2.68 1.55 -0.12"], "nearest_slab_atoms_ang": ["H 4.11 2.38 -1.29", "H 0.00 -4.75 -1.29", "H -4.11 2.38 -1.29", "H 1.92 -2.65 -1.25", "H 3.25 -0.34 -1.25", "H -1.33 2.99 -1.25", "H -3.26 -0.34 -1.25", "H 1.33 2.99 -1.25", "H -1.92 -2.65 -1.25", "H 0.00 0.00 -1.72", "Ru -4.03 0.79 -2.46", "Ru -2.70 3.09 -2.46", "Ru 1.33 -3.88 -2.47", "Ru 2.69 3.09 -2.47", "Ru -1.33 -3.88 -2.47", "Ru 4.03 0.79 -2.47", "Ru -1.39 0.80 -2.52", "Ru 0.00 -1.60 -2.52", "Ru 1.39 0.80 -2.52", "Ru 0.00 3.11 -2.38", "Ru -2.69 -1.55 -2.38", "Ru 2.69 -1.55 -2.38", "H 2.65 -4.70 -1.50", "H 5.39 0.05 -1.50", "H 2.74 4.65 -1.50"]}, "heaped": {"shape": "three-dimensional", "raised_atoms": 1, "distances_between_neighbours_ang": [2.7, 2.71, 2.73, 2.75, 2.76, 2.76, 2.77, 2.79, 2.82], "each_atom's_nearest_in_the_slab_ang": ["H 1.84, Ru 2.70, Ru 2.98", "H 2.08, H 2.10", "H 2.10, H 2.16", "H 2.88, H 2.92, H 3.04", "H 2.03, H 2.33", "H 2.09, H 2.27, H 2.33"], "heights_over_the_clean_slab's_highest_atom_but_H_ang": [2.47, 2.4, 2.44, 3.4, 2.45, 2.43], "largest_move_of_a_slab_atom_but_H_ang": 0.09, "bader_charge_e": -0.32, "atoms'_Hirshfeld_moments_muB": [0.0, 0.0, 0.0, 0.0, 0.0, 0.0], "moment_of_the_cell_muB": 0.0, "work_function_eV": 5.02, "binding_within_the_cluster_lifted_off_and_frozen_eV": 11.56, "binding_of_that_frozen_cluster_to_the_slab_eV": 5.93, "distance_to_its_periodic_image_ang": 5.7, "atoms_from_its_middle_ang": ["Au -0.54 2.67 -0.13", "Au 2.67 0.45 -0.20", "Au -2.43 0.57 -0.16", "Au 0.14 0.24 0.80", "Au 1.47 -1.99 -0.14", "Au -1.30 -1.94 -0.17"], "nearest_slab_atoms_ang": ["H 0.11 3.99 -1.23", "H 1.51 -3.56 -1.43", "H 1.39 1.26 -1.63", "H -1.29 -3.59 -1.46", "H -3.97 1.19 -1.44", "H 4.17 1.21 -1.45", "H -1.14 1.13 -1.80", "H -3.18 -1.50 -1.38", "H 0.11 -1.03 -1.78", "H 3.45 -1.55 -1.40", "H -2.62 3.56 -1.58", "Ru 0.13 2.00 -2.65", "Ru -2.58 -2.71 -2.56", "Ru -2.61 1.97 -2.62", "Ru 1.51 -0.38 -2.65", "Ru 2.80 -2.71 -2.55", "Ru 2.82 1.96 -2.60", "Ru 4.13 -0.36 -2.56", "Ru 0.11 -2.74 -2.59", "Ru -1.29 -0.41 -2.66", "Ru -3.91 -0.36 -2.54", "Ru -1.21 4.27 -2.55", "H -3.88 -3.54 -1.58", "H 2.81 3.51 -1.57", "H 4.09 -3.54 -1.58"]}, "reacted": {"shape": "three-dimensional", "distances_between_neighbours_ang": [2.63, 2.64, 2.64, 2.68, 2.72, 2.77, 2.82, 2.83, 3.38], "each_atom's_nearest_in_the_slab_ang": ["H 2.10, H 2.16, H 2.17", "H 1.73, Ru 2.79, Ru 2.87, Ru 2.90", "H 3.07, H 3.44", "H 2.11", "H 1.77, Ru 2.74, Ru 2.77, Ru 2.86", "H 1.75, Ru 2.74, Ru 2.78, Ru 2.84"], "heights_over_the_clean_slab's_highest_atom_but_H_ang": [2.41, 2.4, 3.86, 2.82, 2.32, 2.32], "slab_bonds_parted": {"H–Ru": 6}, "largest_move_of_a_slab_atom_but_H_ang": 0.1, "bader_charge_e": -0.41, "atoms'_Hirshfeld_moments_muB": [0.0, 0.0, 0.0, 0.0, 0.0, 0.0], "moment_of_the_cell_muB": 0.0, "work_function_eV": 4.94, "distance_to_its_periodic_image_ang": 5.7, "atoms_from_its_middle_ang": ["Au 2.87 -0.36 -0.28", "Au 0.41 -1.75 -0.29", "Au 0.77 0.42 1.17", "Au -1.77 0.81 0.13", "Au -2.42 -1.69 -0.37", "Au 0.13 2.57 -0.37"], "nearest_slab_atoms_ang": ["H 0.23 -3.37 -0.85", "H 1.48 3.57 -0.87", "H -2.49 -3.38 -0.90", "H 4.38 0.38 -1.55", "H -0.98 0.38 -1.78", "H 3.15 -2.06 -1.58", "H 1.56 0.49 -1.79", "Ru 0.28 1.23 -2.75", "Ru -3.76 -1.15 -2.70", "H -3.82 0.43 -1.68", "Ru -1.06 -1.16 -2.72", "H -2.44 2.80 -1.66", "Ru -1.06 3.52 -2.69", "Ru 1.64 -1.16 -2.73", "Ru 1.60 3.51 -2.61", "Ru -2.42 -3.43 -2.64", "Ru 0.29 -3.45 -2.60", "Ru 4.33 -1.14 -2.65", "Ru 3.01 1.20 -2.70", "Ru -2.42 1.21 -2.68", "H -5.13 -1.91 -1.65", "H -1.08 5.09 -1.66", "H 1.66 -4.29 -1.69", "H 3.01 2.78 -1.69", "H -3.75 -4.26 -1.75", "H -1.07 -4.32 -1.74"]}}, "lone_adatom": {"binding_against_the_free_atom_eV": {"r²SCAN+rVV10": 2.22, "RPBE": 1.27, "PBEsol": 2.27}, "in_r²SCAN+rVV10": {"each_atom's_nearest_in_the_slab_ang": ["H 2.12, H 2.12, H 2.12, Ru 2.78, Ru 2.79, Ru 2.79"], "heights_over_the_clean_slab's_highest_atom_but_H_ang": [2.31], "largest_move_of_a_slab_atom_but_H_ang": 0.02, "bader_charge_e": -0.06, "atoms'_Hirshfeld_moments_muB": [0.0], "moment_of_the_cell_muB": 0.0, "work_function_eV": 4.72}}, "free_atom's_unpaired_electrons": {"r²SCAN+rVV10": 1.0, "RPBE": 1.0, "PBEsol": 1.0}, "bulk_metal_cohesive_energy_eV": {"r²SCAN+rVV10": 3.82, "RPBE": 2.46, "PBEsol": 3.73}, "clean_slab_in_r²SCAN+rVV10": {"work_function_eV": 5.06}, "other_runs": "Those of the lone adatom, the clean slab and the other references are in this pair's record of two atoms, and each smaller cluster's in its own.", "notes_on_the_results": {"doubts": ["With 6 Au a learned potential gave a lower structure that came too near its periodic image, such as an endless chain, so a larger cell may hold a lower and longer shape.", "With 1, 2, 5 and 6 Au a reacted structure lies lower in r²SCAN+rVV10, so the intact ones that the energies use are only metastable."]}, "run_times": ["relaxations with a learned potential, and not DFT, 5 runs (86 atoms): 1 to 26 s each on one shared H100.", "search for a cluster's structures on the learned potential PET-MAD-S v1.6.0 (86 atoms): 344 s on 8 vCPUs (Intel Xeon).", "search for a cluster's structures on the learned potential PET-OMat-S v1.0.0 (86 atoms): 387 s on 8 vCPUs (AMD EPYC).", "r²SCAN+rVV10 points of a first look at a cluster, in the DFT code, 10 runs (86 atoms): 57 to 202 s each on 8 vCPUs (AMD EPYC, AMD EPYC 9755, Intel Xeon).", "r²SCAN+rVV10 points of a first look at a cluster (first steps chosen on PET-MAD-S v1.6.0, corrected to them), in the DFT code, 7 runs (86 atoms): 65 to 310 s each on 8 vCPUs (AMD EPYC, AMD EPYC 9755, Intel Xeon).", "r²SCAN+rVV10 points of a first look at a cluster (first steps chosen on PET-OMat-S v1.0.0, corrected to them), in the DFT code, 10 runs (86 atoms): 63 to 312 s each on 8 vCPUs (AMD EPYC, AMD EPYC 9755, Intel Xeon).", "r²SCAN+rVV10 points that relax a cluster, with the search for lower states (first steps chosen on PET-MAD-S v1.6.0, corrected to them), in the DFT code (86 atoms): 4,443 s on 16 vCPUs (Intel Xeon).", "r²SCAN+rVV10 points that relax a cluster, with the search for lower states, in the DFT code (86 atoms): 2,320 s on 16 vCPUs (Intel Xeon).", "r²SCAN+rVV10 points that relax a cluster, with the search for lower states (first steps chosen on PET-OMat-S v1.0.0, corrected to them), in the DFT code, 2 runs (86 atoms): 1,258 to 2,596 s each on 16 vCPUs (Intel Xeon).", "RPBE points that relax a cluster, with the search for lower states (first steps chosen on PET-MAD-S v1.6.0, corrected to them), in the DFT code (86 atoms): 1,506 s on 16 vCPUs (Intel Xeon).", "PBEsol points that relax a cluster, with the search for lower states (first steps chosen on PET-MAD-S v1.6.0, corrected to them), in the DFT code (86 atoms): 596 s on 16 vCPUs (AMD EPYC).", "r²SCAN+rVV10 single points of a cluster lifted off its slab, with the search for lower states, in the DFT code, 2 runs (6 atoms): 77 to 177 s each on 8 vCPUs (Intel Xeon).", "RPBE points that relax a cluster, with the search for lower states (first steps chosen on PET-OMat-S v1.0.0, corrected to them), in the DFT code (86 atoms): 772 s on 16 vCPUs (Intel Xeon).", "PBEsol points that relax a cluster, with the search for lower states (first steps chosen on PET-OMat-S v1.0.0, corrected to them), in the DFT code (86 atoms): 780 s on 16 vCPUs (AMD EPYC)."]}